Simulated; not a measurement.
{"series": "On the (110) face of a rutile dioxide, BBr₃ converts the oxide: a metal atom leaves with Br ligands, and the rest of the reagent stays", "what_changes": "the compound", "about": "These values are gathered from the members' own records, and the series may have further members that aren't given here. A pair of members is compared in the methods that have both. The methods disagree on it if two put it in opposite orders, each by more than any stated margin, and it's otherwise too close to tell if one is within that margin. Signs are counted likewise. A percentage is null where the mean size is within the margin. Agreement between methods doesn't show that they're right.", "quantities": [{"quantity": "the energy of the conversion, in eV", "methods_and_checks": ["A model of a step in thermal atomic layer etching. Materials and reagents are varied systematically, so this pair needn't be a known or workable etch. Each value is the energy of its equation's right side less the left, so a large positive one is a very unfavourable step. What isn't in square brackets is a gas. Each gas is the one written molecule, though some would condense or form dimers, as those of Al and Ga do strongly. A conversion counts from the free reagent and the bare surface, so it includes the binding of all that stays. The merely adsorbed reagent may lie far lower, so a negative value doesn't show that the oxide is etched. Plane-wave PAW DFT, with no zero-point terms. Learned potentials proposed the structures, r²SCAN+rVV10 converged them, and any other method is a single point on those. RPBE has no dispersion term, so can put a state that dispersion binds, as it does a large adsorbed molecule, far too high. This sort of step hasn't been checked against measurements on surfaces. With two or more ligands on the atom, one search alone can miss a far lower form. "], "members": [{"member": "SnO₂", "note": "[surface] + 2 BBr₃ → [converted surface, 2 Br] + SnBr₄. Its own record lists a doubt.", "r²SCAN+rVV10": -5.7, "HSE06-D3(BJ)": -5.86, "rev-vdW-DF2": -5.55, "RPBE": -4.49}, {"member": "TiO₂", "note": "[surface] + 2 BBr₃ → [converted surface, 2 Br] + TiBr₄. Its own record lists a doubt.", "r²SCAN+rVV10": -3.85, "HSE06-D3(BJ)": -3.67, "rev-vdW-DF2": -3.65, "RPBE": -2.45, "ωB97M-V": -3.63}], "agreement": {"margin": 0.03, "all methods but RPBE": {"on_each_member's_sign": {"agree": 2, "disagree": 0}, "on_each_pair's_order": {"agree": 1, "disagree": 0}}, "all methods": {"on_each_member's_sign": {"agree": 2, "disagree": 0}, "on_each_pair's_order": {"agree": 1, "disagree": 0}}, "HSE06-D3(BJ) against r²SCAN+rVV10": {"on_each_member's_sign": {"agree": 2, "disagree": 0}, "on_each_pair's_order": {"agree": 1, "disagree": 0}, "mean_difference": 0.01, "mean_absolute_difference_as_percent_of_the_mean_size": 3.6, "mean_absolute_difference_in_changes_between_members_as_percent_of_their_mean_size": 18.4}, "rev-vdW-DF2 against r²SCAN+rVV10": {"on_each_member's_sign": {"agree": 2, "disagree": 0}, "on_each_pair's_order": {"agree": 1, "disagree": 0}, "mean_difference": 0.175, "mean_absolute_difference_as_percent_of_the_mean_size": 3.7, "mean_absolute_difference_in_changes_between_members_as_percent_of_their_mean_size": 2.7}, "RPBE against r²SCAN+rVV10": {"on_each_member's_sign": {"agree": 2, "disagree": 0}, "on_each_pair's_order": {"agree": 1, "disagree": 0}, "mean_difference": 1.3, "mean_absolute_difference_as_percent_of_the_mean_size": 27.3, "mean_absolute_difference_in_changes_between_members_as_percent_of_their_mean_size": 10.3}}}]}